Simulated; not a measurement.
{"material": "Fd-3m SrPd₂(110) on Fm-3m K₂SnCl₆(110)", "family": "metals on semiconductors and insulators", "design": {"substrate": "K2SnCl6", "film": "SrPd2", "fit": 1}, "method": "Our DFT code. r²SCAN+rVV10 with PAW at 480 eV and a dipole correction, on two stoichiometric slabs that meet at one interface, in vacuum. A metal's slab is about 12 Å thick, and another's about 18 to 22 Å, or less in the densest crystals. The learned potential PET-MAD, with D3, thins the strained film, relaxes each slab's far face, and searches the placings of a few stored endings. It moves a magnetic metal, and some other magnets, only as a whole, and those thin as a usual metal does. For up to three pairs of endings, DFT then relaxes up to 6 Å on each side of the interface, with the rest of the film rigid, and the same atoms of each slab alone. The values are those of the pair with the highest work of separation less the cost of its two cuts, which is the potential's less what the bare slabs gain in DFT. Band edges are the unstrained bulk crystals' in HSE06, plus spin–orbit shifts from r²SCAN in VASP where an element is as heavy as Cu (in a magnet, only with Se, Br, Te or I). They are lined up by the atoms' potentials in each slab's middle, and followed to the interface along any field there. Where a metal's carriers enter r²SCAN's own bands, they are read just behind the relaxed atoms. The crystals were relaxed once beforehand in VASP's r²SCAN+rVV10, and PET-MAD ranked their faces.", "check_against_measurements": {"summary": "The barriers were compared with published measurements on 249 pairs, whatever face was measured and with a pair's two barriers related by its measured gap, and were 0.45 eV off for electrons and 0.53 for holes (root mean square), with the largest misses on wide gaps. Their differences between two substrates under one metal beat predicting none, though for electrons only narrowly without the gaps of over 5 eV, but those between two metals on one substrate didn't: they were 0.44 eV off against 0.38, though 70% of those measured at 0.2 eV or more had the right sign. The works were compared with those of 62 pairs, mostly from liquid drops on ceramics or glass and then raised by 28% (the median by which the solid metals' calculated surface energies exceed their liquids' measured surface tensions), and were 0.76 J/m² too high on average, most of all on nitrides, SiC and diamond, and their differences were worse than predicting none (1.04 against 0.54 J/m²). The dipole is unchecked. Where two metals' barriers were calculated to differ by 0.65 eV or more, the measured difference was typically a third of that, so a ranking of metals is the calculation's, and may not hold in real contacts. The 25 electron barriers that were calculated at 0.6 eV or less, with 1.5 eV or more for holes, were 0.5 eV too low on average. About a fifth of the library was added after this comparison: most of its magnets, ordered alloys and semimetals, every crystal of over 24 atoms, and those with Pr, Nd or a noble gas. Eleven electron barriers with those metals, seven of them Cr's, were then 0.77 eV off, or 0.43 without Cr on BN, which was 2.2 eV too low. Three more were stopped unfinished.", "properties": {"electron barrier": {"bar": "missed, with an error in a change of substrate of 0.63 eV, against a bar of 0.40 and 1.31 for predicting no change", "least_change_taken_as_resolved": "0.65 eV"}, "hole barrier": {"bar": "missed, with an error in a change of substrate of 0.80 eV, against a bar of 0.40 and 1.71 for predicting no change", "least_change_taken_as_resolved": "0.8 eV"}}, "failed": {"a barrier's change between two metals on one substrate": "an error of 0.44 eV, against a bar of 0.40 and 0.38 for predicting no change", "work of separation": "an error in a change of 1.04 J/m², against a bar of 0.45 and 0.54 for predicting no change"}}, "known_limit": "Against measurements of liquid metals on crystals with a gap, this method's works of separation did worse than predicting no change. They are those of ideal, clean faces, and can be many times the measured ones, above all on diamond, SiC and nitrides. Our DFT code often warns that a k-mesh, which is shifted off Γ, lacks the crystal's symmetry. For 107 bulk crystals with that warning, the HSE06 gaps were within 0.1 eV of VASP's. Its effect on the slabs is untested.", "no_result": "In the learned potential PET-MAD the two crystals' atoms mix at once, so the search found no abrupt interface.", "run_times": ["r²SCAN+rVV10 potentials and edges of a bulk crystal in our DFT code (9 atoms): 5 s on 16 vCPUs (AMD EPYC).", "HSE06 band edges of a bulk crystal in our DFT code (9 atoms): 8 s on 16 vCPUs (AMD EPYC)."]}